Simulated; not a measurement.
{"series": "Single impacts of Ar at 35 eV on Si₀.₅Ge₀.₅(100), along the normal, aimed at point 1 of an evenly scattered sequence", "what_changes": "the surface's ending or coverage, and with it the atoms at the aim", "about": "These values are gathered from the members' own records, and the series may have further members that aren't given here. A pair of members is compared in the methods that have both. The methods disagree on it if two put it in opposite orders, each by more than any stated margin, and it's otherwise too close to tell if one is within that margin. Signs are counted likewise. A percentage is null where the mean size is within the margin. Agreement between methods doesn't show that they're right.", "quantities": [{"quantity": "the share of its energy that the projectile takes away, in %", "methods_and_checks": ["Each value is from one trajectory of a neutral atom into a slab at rest, by Born–Oppenheimer dynamics in VASP in the functional that is named. It hasn't been checked against measurements. The periodic cells are small, which can change what leaves and the damage. Such cells were tested against much larger ones with Ar, on a learned potential. Where either cell lost an atom off its top, both lost as many in about 70%. The counts of broken bonds differed by 28% of their mean. Bonds are judged by distance."], "members": [{"member": "Si₀.₅Ge₀.₅(100)-(2×1), with one Cl on each dimer atom", "note": "In r²SCAN: The Ar is reflected, and keeps 2.08 eV (5.9% of its energy). Nothing else leaves within 588 fs. The impact reaches the slab's back, so the slab wasn't relaxed. Its own record lists a doubt.", "r²SCAN": 5.9}, {"member": "bare Si₀.₅Ge₀.₅(100), with buckled dimers (p(2×2))", "note": "In r²SCAN: The Ar is reflected, and keeps 3.64 eV (10.4% of its energy). Nothing else leaves within 453 fs. Once relaxed, atoms of the slab that have moved by over 1 Å: 3 Ge and 5 Si (the deepest began 3.2 Å beneath the host's top), of which 1 took a like atom's place. The furthest move is 4.22 Å. Bonds between its remaining atoms that are broken: 6 Si–Si, 3 Ge–Si and 1 Ge–Ge. New ones: 8 Ge–Si, 6 Si–Si and 2 Ge–Ge (2.28 to 2.96 Å). Its own record lists a doubt.", "r²SCAN": 10.4}]}, {"quantity": "the projectile's greatest depth beneath the top layer of Si and Ge atoms, in Å", "methods_and_checks": ["Each value is from one trajectory of a neutral atom into a slab at rest, by Born–Oppenheimer dynamics in VASP in the functional that is named. It hasn't been checked against measurements. That layer's height is the one above which the slab at rest has about one such atom per 30 Å²."], "members": [{"member": "Si₀.₅Ge₀.₅(100)-(2×1), with one Cl on each dimer atom", "note": "Its highest Si, which is bonded to 3 Ge and 1 Cl, lies 0.0 Å above that layer, and its highest atom of any kind 2.1 Å. Its own record lists a doubt.", "r²SCAN": -2.62}, {"member": "bare Si₀.₅Ge₀.₅(100), with buckled dimers (p(2×2))", "note": "Its highest Ge, which is bonded to 2 Ge and 1 Si, lies 0.9 Å above that layer, and its highest atom of any kind 0.9 Å. Its own record lists a doubt."}]}, {"quantity": "the greatest kinetic energy of any of the slab's atoms, in eV", "methods_and_checks": ["Each value is from one trajectory of a neutral atom into a slab at rest, by Born–Oppenheimer dynamics in VASP in the functional that is named. It hasn't been checked against measurements."], "members": [{"member": "Si₀.₅Ge₀.₅(100)-(2×1), with one Cl on each dimer atom", "note": "Its own record lists a doubt.", "r²SCAN": 19.97}, {"member": "bare Si₀.₅Ge₀.₅(100), with buckled dimers (p(2×2))", "note": "Its own record lists a doubt.", "r²SCAN": 16.76}]}, {"quantity": "the potential energy at the step with the greatest force on the projectile, in eV", "methods_and_checks": ["Single points in VASP on structures from one r²SCAN trajectory for each member, counted from the slab at rest and the projectile far away. All the methods share those structures, and what an impact leaves is partly chance, so their agreement doesn't make a jump between members a trend. No such energy has been checked against a measurement."], "members": [{"member": "Si₀.₅Ge₀.₅(100)-(2×1), with one Cl on each dimer atom", "note": "Its own record lists a doubt.", "r²SCAN": 16.91, "r²SCAN+rVV10": 16.79, "PBEsol": 16.04, "RPBE": 17.05}, {"member": "bare Si₀.₅Ge₀.₅(100), with buckled dimers (p(2×2))", "note": "Its own record lists a doubt.", "r²SCAN": 15.63, "r²SCAN+rVV10": 15.48, "PBEsol": 14.93, "RPBE": 16.05}], "agreement": {"margin": 0.2, "all methods": {"on_each_member's_sign": {"agree": 2, "disagree": 0}, "on_each_pair's_order": {"agree": 1, "disagree": 0}}, "r²SCAN+rVV10 against r²SCAN": {"on_each_member's_sign": {"agree": 2, "disagree": 0}, "on_each_pair's_order": {"agree": 1, "disagree": 0}, "mean_difference": -0.135, "mean_absolute_difference_as_percent_of_the_mean_size": 0.8, "mean_absolute_difference_in_changes_between_members_as_percent_of_their_mean_size": 2.3}, "PBEsol against r²SCAN": {"on_each_member's_sign": {"agree": 2, "disagree": 0}, "on_each_pair's_order": {"agree": 1, "disagree": 0}, "mean_difference": -0.785, "mean_absolute_difference_as_percent_of_the_mean_size": 4.8, "mean_absolute_difference_in_changes_between_members_as_percent_of_their_mean_size": 13.3}, "RPBE against r²SCAN": {"on_each_member's_sign": {"agree": 2, "disagree": 0}, "on_each_pair's_order": {"agree": 1, "disagree": 0}, "mean_difference": 0.28, "mean_absolute_difference_as_percent_of_the_mean_size": 1.7, "mean_absolute_difference_in_changes_between_members_as_percent_of_their_mean_size": 21.9}}}]}